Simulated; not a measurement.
{"formula": "Fr2AsOF5", "space_group": "I4mm", "property": "relaxed structure and formation energy", "method": {"name": "r²SCAN", "program": "dft", "known_error": "On oxides and halides in our tests, it missed measured formation enthalpies by 0.07 eV per atom and volumes by 1% on average."}, "notes": ["A learned potential took the relaxation's first steps, and DFT finished it. No distortion of lower symmetry was looked for, except any that an order of spins or orbitals brings, so the crystal may be unstable against one.", "The values with spin–orbit coupling rest on a further run, with no atom moved. All the others leave it out.", "The hull is built from a list of measured and predicted phases of these elements, in the same method. Most of those were relaxed by a learned potential and then loosely by DFT, which in a few left the potential's cell as it was.", "A label such as F1 counts that element's sites, in the structure's order.", "Our list of phases has no other structure of this formula, so none was compared.", "Nearly all the compounds of Fr from which the hull is built are copies of like elements' compounds, so a missing competing phase is likelier than usual.", "Francium has no stable isotope, so this crystal is radioactive.", "The gap of a halide in r²SCAN is typically 25 to 35% too narrow, by our tests."], "structure": {"cell": {"a": 6.388, "c": 9.645}, "sites": [["Fr", "4b", 0, 0.5, 0], ["As", "2a", 0, 0, 0.2357], ["O", "2a", 0, 0, 0.0638], ["F", "2a", 0, 0, 0.4241], ["F", "8c", 0.1987, 0.1987, 0.2577]], "relaxed_in": "r²SCAN", "before_relaxation": {"source": "a guess, made by putting other elements into another crystal's structure, with its cell estimated from like compounds, by learned potentials and a fit to DFT's volumes", "space_group": "I4mm", "cell": {"a": 6.394, "c": 9.522}, "sites": [["Fr", "4b", 0, 0.5, 0], ["As", "2a", 0, 0, 0.2356], ["O", "2a", 0, 0, 0.0587], ["F", "2a", 0, 0, 0.4297], ["F", "8c", 0.202, 0.202, 0.258]]}}, "values": {"formation_energy_eV_per_atom": -2.52, "energy_above_hull_meV_per_atom": 0, "band_gap_eV": 4.0, "gap_is_direct": false, "least_direct_gap_eV": 4.08, "density_g_per_cm3": 5.33, "volume_Å3_per_atom": 21.86, "magnetic_order": "none", "formation_energy_with_spin_orbit_eV_per_atom": -2.519, "band_gap_with_spin_orbit_eV": 3.95, "least_direct_gap_with_spin_orbit_eV": 4.06, "dimensions_of_bonding": 3, "is_polar": true, "nearest_neighbours_Å": {"As–O": 1.66, "As–F": 1.81, "Fr–O": 3.25}, "neighbours": {"Fr": "2 O at 3.25 Å and 10 F (6 at 3.28 and 4 at 3.39 Å) [distorted FrO₂F₁₀ cuboctahedron]", "As": "1 O at 1.66 Å and 5 F (4 at 1.81 and 1 at 1.82 Å) [AsOF₅ octahedron, angles 83 to 97°]", "O": "1 As at 1.66 Å and 4 Fr at 3.25 Å", "F1": "1 As at 1.82 Å and 4 Fr at 3.28 Å", "F2": "1 As at 1.81 Å and 4 Fr (2 at 3.28 and 2 at 3.39 Å)"}, "lowest_mixture_of_other_formulas": [{"formula": "FrAsOF4", "space_group": "P2_1/c", "share_of_atoms": 0.778, "formation_energy_eV_per_atom": -2.424, "structure_is_by_analogy": true}, {"formula": "FrF", "space_group": "Fm-3m", "share_of_atoms": 0.222, "formation_energy_eV_per_atom": -2.761, "structure_is_by_analogy": true}], "energy_above_that_mixture_meV_per_atom": -22}, "notes_on_the_results": {"notes": ["The formation energy is relative to bcc Fr (a calculated form, as the solid has never been made), black As (not its usual form), O₂ molecules and F₂ molecules.", "The relaxed crystal is itself among the listed phases, one built by analogy with a form of Cs₂AsOF₅.", "No moments survive from a start with parallel spins.", "The band gap is indirect, from the zone-boundary point k = (0, 0, 1) to Γ. The least direct gap lies at Γ. Here k is in the reciprocal axes of the conventional cell."]}, "run_times": {"relaxation_and_ground_state": ["The learned potential PET-MAD, first guess at the structure, which DFT may not use (9 atoms): 22 s on 4 vCPUs (AMD EPYC).", "r²SCAN single point, 3 runs (9 atoms): from 11 s (3×3×3 k-mesh) to 56 s (75 k-points, spin-polarised) on 4 vCPUs (Intel Xeon), summing to 89 s.", "r²SCAN relaxation (9 atoms, 75 k-points, 8 steps): 40 s on 4 vCPUs (Intel Xeon).", "r²SCAN single point with band energies, 2 runs (9 atoms, 75 k-points): 12 s (bands at 13 k-points) and 23 s (bands at 59 k-points) on 4 vCPUs (Intel Xeon).", "r²SCAN+SOC single point with band energies (9 atoms, 3×3×3 k-mesh, bands at 10 k-points): 83 s on 4 vCPUs (Intel Xeon).", "Together these used 18 vCPU-minutes."]}}